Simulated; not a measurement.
{"material": "Fm-3m CeO₂(110) on Fm-3m Mg₂Sn(110)", "family": "junctions of semiconductors and insulators", "design": {"substrate": "Mg2Sn", "film": "CeO2", "fit": 1}, "method": "One abrupt interface between two stoichiometric slabs in vacuum, at 0 K, with the film strained to the substrate. Indices are on the axes of each space group's standard setting. Each crystal was relaxed beforehand in r²SCAN+rVV10 in VASP. The learned potential PET-MAD ranked its faces and endings, and with D3 chose the arrangement, and but for magnetic metals and some other magnets set the film's thinning and inner displacements and each slab's far face, which DFT holds as they are. r²SCAN+rVV10 in our DFT code (PAW, 480 eV, dipole correction) relaxed up to 6 Å on each side of the interface, and the same atoms of each slab alone, for up to three pairs of endings. The values are those of the pair with the highest work of separation less the cost of its two cuts, which is the potential's less what the bare slabs gain in DFT. Band edges are those of the unstrained bulk crystals in HSE06, plus any spin–orbit shift from r²SCAN in VASP, lined up by the atoms' potentials in each slab's middle, and followed to the interface along any field there.", "check_against_measurements": {"summary": "The valence offsets were compared with published measurements on 103 pairs, whatever face was measured, and the conduction offsets on 40, many of them derived from measured gaps. They were 0.91 and 0.93 eV off (root mean square). Half of the valence offsets were within 0.38 eV, but 19 missed by over 1 eV, and the worst by 3.9 eV. Sorted afterwards, those with a face that is said to be made neutral by a partly filled plane, or with a warning of a field, did no better than predicting no change, and those with a gap of over 6 eV were about 1.2 eV off. The work and the dipole are unchecked. About a fifth of the library was added after this comparison: most of its magnets, ordered alloys and semimetals, every crystal of over 24 atoms, and those with Pr, Nd or a noble gas.", "properties": {"valence offset": {"bar": "missed, with a mean error in a change of 0.92 eV, against a bar of 0.35 and 1.76 for predicting no change", "least_change_taken_as_resolved": "0.95 eV"}, "conduction offset": {"bar": "missed, with a mean error in a change of 0.70 eV, against a bar of 0.35 and 1.42 for predicting no change", "least_change_taken_as_resolved": "0.95 eV"}}}, "known_limit": "Our DFT code often warns that a k-mesh, which is shifted off Γ, lacks the crystal's symmetry. For 107 bulk crystals with that warning, the HSE06 gaps were within 0.1 eV of VASP's. Its effect on the slabs is untested.", "warnings": ["Nothing tests how far the two crystals would react in time, or whether this interface could be grown. Other faces, endings or oxygen contents can give very different values."], "caution": "Some of these results are doubtful; see the notes after them.", "substrate": {"formula": "Mg2Sn", "space_group": "Fm-3m", "lattice_lengths_A": [6.737, 6.737, 6.737], "face": "(110)", "cells_in_the_ending": 1, "outer_planes_before_relaxing": "Mg₂Sn, Mg₂Sn at 2.4 Å", "on_the_relaxed_bare_face": "each element's outermost atom lies at a depth of 0.0 Å for Sn and 0.3 Å for Mg", "hse06_gap_eV": 0.04, "r2scan_rvv10_gap_without_spin_orbit_coupling_eV": 0.2, "spin_orbit_coupling_included": true, "bare_ionisation_energy_eV": 3.9, "bare_electron_affinity_eV": 3.86}, "film": {"formula": "CeO2", "space_group": "Fm-3m", "lattice_lengths_A": [5.422, 5.422, 5.422], "face": "(110)", "cells_in_the_ending": 1, "outer_planes_before_relaxing": "CeO₂, CeO₂ at 1.9 Å", "on_the_relaxed_bare_face": "each element's outermost atom lies at a depth of 0.0 Å for O and 0.1 Å for Ce", "note": "The lattice lengths are the unstrained crystal's, and the bare levels the strained film's.", "hse06_gap_eV": 3.48, "r2scan_rvv10_gap_without_spin_orbit_coupling_eV": 2.23, "spin_orbit_coupling_included": true, "bare_ionisation_energy_eV": 6.08, "bare_electron_affinity_eV": 2.6}, "fit": "3 cells of CeO₂(110) on 2 of Mg₂Sn(110), with [1-1-2] along [001], in 64.2 Å² and 150 atoms; the film is strained by +1.5% and +1.5% in the plane and −1.1% along its normal", "values": {"valence_offset_eV": -2.9, "conduction_offset_eV": 0.54, "work_of_separation_J_per_m2": 1.77, "shortest_distance_across_A": 1.96, "interface_dipole_eV": -0.72, "alignment": "straddling (type I), with the lower conduction edge in Mg₂Sn and the higher valence edge in Mg₂Sn"}, "standard_errors": {"valence_offset_eV": 0.2, "conduction_offset_eV": 0.2, "interface_dipole_eV": 0.2}, "definitions": {"valence_offset_eV": "The film's valence edge less the substrate's.", "conduction_offset_eV": "The film's conduction edge less the substrate's.", "work_of_separation_J_per_m2": "The energy to part the interface into two relaxed slabs, with the film still strained.", "shortest_distance_across_A": "The shortest distance between an atom of the substrate and one of the film.", "interface_dipole_eV": "How far joining raises the film's levels against the substrate's, from where a common vacuum level puts them.", "standard_errors": "Rough allowances for tied endings, a field in a slab, charge in r²SCAN's bands or a semimetal's gap on the k-mesh. They aren't statistical, and leave out the method's own error."}, "search": ["the learned potential PET-MAD, with D3's dispersion, relaxed 32 placings, and has a work of separation of 2.11 J/m² for this one", "Mg₂Sn ends, before relaxing and in one cell of its face, in Mg₂Sn, Mg₂Sn at 2.4 Å", "CeO₂ ends, before relaxing and in one cell of its face, in CeO₂, CeO₂ at 1.9 Å"], "other_endings": [], "bonding": "shortest distance across 1.96 Å (O–Mg, the film's atom first); contacts within 1.17 times their covalent radii and 0.7 Å of both atoms' shortest: O–Mg 12.5 per nm² at 1.96–2.02 Å, Ce–Sn 3.1 per nm² at 3.30–3.76 Å", "structure": {"cell_A": [[0.0, 6.737, 0.0], [-9.528, 0.0, 0.0], [0.0, 0.0, 56.0]], "symbols": "Mg Mg Sn Mg Mg Sn Mg Mg Sn Mg Mg Sn Mg Mg Sn Mg Mg Sn Mg Mg Sn Mg Mg Sn Mg Mg Sn Mg Mg Sn Mg Mg Sn Mg Mg Sn Mg Mg Sn Mg Mg Sn Mg Mg Sn Mg Mg Sn Mg Mg Sn Mg Mg Sn Mg Mg Sn Mg Mg Sn Ce O O Ce O O Ce O O Ce O O Ce O O Ce O O Ce O O Ce O O Ce O O Ce O O Ce O O Ce O O Ce O O Ce O O Ce O O Ce O O Ce O O Ce O O Ce O O Ce O O Ce O O Ce O O Ce O O Ce O O Ce O O Ce O O Ce O O Ce O O Ce O O Ce O O", "substrate_atoms": 60, "positions_from_the_learned_potential_A": [[-4.76, 4.91, 7.44], [-4.76, 1.83, 7.44], [-2.38, 3.37, 7.15], [-2.38, 1.73, 9.62], [-2.38, 5.0, 9.62], [-4.77, 0.0, 9.65], [-4.76, 5.05, 12.05], [-4.76, 1.68, 12.05], [-2.38, 3.37, 12.05], [-2.38, 1.68, 14.43], [-2.38, 5.05, 14.43], [-4.76, 0.0, 14.43], [-4.76, 5.05, 16.81], [-4.76, 1.68, 16.81], [-2.38, 3.37, 16.81], [-2.38, 1.68, 19.19], [-2.38, 5.05, 19.19], [-4.76, 0.0, 19.19], [-4.76, 5.05, 21.57], [-4.76, 1.68, 21.57], [-2.38, 3.37, 21.57], [-2.38, 1.68, 23.96], [-2.38, 5.05, 23.96], [-4.76, 0.0, 23.96], [-4.72, 5.08, 26.53], [-4.74, 1.71, 26.39], [-2.4, 3.35, 26.33], [-5.08, 2.64, 30.46], [-1.69, 0.62, 30.37], [-4.75, 0.13, 28.81], [-9.53, 4.91, 7.44], [-9.53, 1.83, 7.44], [-7.14, 3.37, 7.15], [-7.15, 1.73, 9.62], [-7.14, 5.0, 9.62], [-0.0, 0.0, 9.65], [0.0, 5.05, 12.05], [0.0, 1.68, 12.05], [-7.15, 3.37, 12.05], [-7.15, 1.68, 14.43], [-7.15, 5.05, 14.43], [0.0, 0.0, 14.43], [0.0, 5.05, 16.81], [0.0, 1.68, 16.81], [-7.15, 3.37, 16.81], [-7.15, 1.68, 19.19], [-7.15, 5.05, 19.19], [0.0, 0.0, 19.19], [0.0, 5.05, 21.57], [0.0, 1.68, 21.57], [-7.15, 3.37, 21.57], [-7.15, 1.68, 23.96], [-7.15, 5.05, 23.96], [0.0, 0.0, 23.96], [-0.04, 4.98, 26.42], [-0.09, 1.64, 26.46], [-7.14, 3.42, 26.21], [-7.22, 1.95, 28.55], [-7.31, 4.97, 30.0], [-9.19, 6.56, 28.71], [-1.56, 0.49, 48.71], [-8.76, 0.41, 48.84], [-3.89, 0.55, 48.85], [-1.56, 3.86, 47.13], [-2.35, 6.1, 47.01], [-0.77, 1.61, 47.01], [-1.56, 0.49, 45.06], [-8.71, 0.48, 45.11], [-0.76, 4.98, 45.11], [-4.73, 6.1, 43.23], [-2.35, 6.1, 43.23], [-0.76, 1.61, 43.23], [-1.56, 0.49, 41.34], [-2.35, 2.73, 41.34], [-0.76, 4.98, 41.34], [-1.56, 3.86, 39.44], [-2.35, 6.1, 39.44], [-0.76, 1.61, 39.44], [-1.56, 0.49, 37.55], [-8.7, 0.49, 37.55], [-3.94, 0.49, 37.55], [-1.56, 3.85, 35.69], [-2.28, 6.07, 35.57], [-0.77, 1.63, 35.58], [-1.57, 0.5, 33.75], [-8.71, 0.47, 33.64], [-0.68, 4.88, 33.52], [-1.75, 3.91, 31.9], [-2.39, 6.17, 31.75], [-0.75, 1.92, 31.58], [-4.73, 2.73, 48.71], [-2.4, 2.66, 48.84], [-7.07, 2.8, 48.85], [-4.73, 6.1, 47.13], [-5.52, 1.61, 47.01], [-3.94, 3.85, 47.01], [-4.73, 2.74, 45.06], [-2.36, 2.73, 45.11], [-3.93, 0.49, 45.11], [-7.91, 1.61, 43.23], [-5.53, 1.61, 43.23], [-3.94, 3.86, 43.23], [-4.73, 2.73, 41.34], [-5.53, 4.98, 41.34], [-3.94, 0.49, 41.34], [-4.73, 6.1, 39.44], [-5.53, 1.61, 39.44], [-3.94, 3.86, 39.44], [-4.73, 2.73, 37.55], [-2.35, 2.73, 37.55], [-7.11, 2.74, 37.55], [-4.71, 6.08, 35.72], [-5.59, 1.65, 35.56], [-3.92, 3.86, 35.65], [-4.77, 2.7, 33.79], [-2.44, 2.76, 33.66], [-3.9, 0.46, 33.78], [-4.73, 6.09, 31.99], [-5.56, 1.44, 31.95], [-3.98, 3.82, 31.57], [-7.91, 4.98, 48.71], [-5.58, 4.91, 48.84], [-0.71, 5.04, 48.85], [-7.91, 1.61, 47.13], [-8.7, 3.86, 47.01], [-7.12, 6.1, 47.01], [-7.91, 4.98, 45.06], [-5.53, 4.97, 45.11], [-7.11, 2.74, 45.11], [-1.56, 3.86, 43.23], [-8.7, 3.86, 43.23], [-7.11, 6.1, 43.23], [-7.91, 4.98, 41.34], [-8.7, 0.49, 41.34], [-7.11, 2.74, 41.34], [-7.91, 1.61, 39.44], [-8.7, 3.86, 39.44], [-7.11, 6.1, 39.44], [-7.91, 4.98, 37.55], [-5.53, 4.98, 37.55], [-0.76, 4.98, 37.55], [-7.94, 1.64, 35.69], [-8.7, 3.87, 35.63], [-7.1, 6.12, 35.61], [-7.86, 5.0, 33.83], [-5.48, 4.94, 33.76], [-7.31, 2.81, 33.49], [-7.88, 1.41, 31.8], [-6.99, 3.06, 30.16], [-7.11, 5.88, 31.75]], "relaxed_positions_A": [[-4.76, 4.91, 7.44], [-4.76, 1.83, 7.44], [-2.38, 3.37, 7.15], [-2.38, 1.73, 9.62], [-2.38, 5.0, 9.62], [-4.77, 0.0, 9.65], [-4.76, 5.05, 12.05], [-4.76, 1.68, 12.05], [-2.38, 3.37, 12.05], [-2.38, 1.68, 14.43], [-2.38, 5.05, 14.43], [-4.76, 0.0, 14.43], [-4.76, 5.05, 16.81], [-4.76, 1.68, 16.81], [-2.38, 3.37, 16.81], [-2.38, 1.68, 19.19], [-2.38, 5.05, 19.19], [-4.76, 0.0, 19.19], [-4.76, 5.05, 21.57], [-4.76, 1.68, 21.57], [-2.38, 3.37, 21.57], [-2.38, 1.68, 23.96], [-2.38, 5.05, 23.96], [-4.76, 0.0, 23.96], [-4.7, 5.1, 26.52], [-4.72, 1.74, 26.39], [-2.38, 3.36, 26.37], [-5.07, 2.61, 30.46], [-1.73, 0.61, 30.36], [-4.72, 0.14, 28.81], [-9.53, 4.91, 7.44], [-9.53, 1.83, 7.44], [-7.14, 3.37, 7.15], [-7.15, 1.73, 9.62], [-7.14, 5.0, 9.62], [-0.0, 0.0, 9.65], [0.0, 5.05, 12.05], [0.0, 1.68, 12.05], [-7.15, 3.37, 12.05], [-7.15, 1.68, 14.43], [-7.15, 5.05, 14.43], [0.0, 0.0, 14.43], [0.0, 5.05, 16.81], [0.0, 1.68, 16.81], [-7.15, 3.37, 16.81], [-7.15, 1.68, 19.19], [-7.15, 5.05, 19.19], [0.0, 0.0, 19.19], [0.0, 5.05, 21.57], [0.0, 1.68, 21.57], [-7.15, 3.37, 21.57], [-7.15, 1.68, 23.96], [-7.15, 5.05, 23.96], [0.0, 0.0, 23.96], [-0.02, 4.98, 26.39], [-0.05, 1.65, 26.45], [-7.11, 3.43, 26.24], [-7.21, 1.92, 28.55], [-7.29, 4.97, 29.96], [-9.2, 6.58, 28.67], [-1.56, 0.48, 48.71], [-8.76, 0.41, 48.84], [-3.89, 0.55, 48.85], [-1.56, 3.85, 47.13], [-2.35, 6.1, 47.01], [-0.77, 1.6, 47.01], [-1.56, 0.49, 45.06], [-8.71, 0.48, 45.11], [-0.76, 4.98, 45.11], [-4.73, 6.1, 43.23], [-2.35, 6.1, 43.23], [-0.76, 1.61, 43.23], [-1.56, 0.48, 41.34], [-2.35, 2.73, 41.34], [-0.76, 4.98, 41.34], [-1.56, 3.85, 39.44], [-2.35, 6.1, 39.44], [-0.76, 1.61, 39.44], [-1.56, 0.48, 37.55], [-8.71, 0.48, 37.55], [-3.94, 0.49, 37.55], [-1.56, 3.85, 35.68], [-2.28, 6.07, 35.58], [-0.77, 1.62, 35.59], [-1.56, 0.49, 33.75], [-8.73, 0.45, 33.65], [-0.68, 4.86, 33.51], [-1.77, 3.89, 31.9], [-2.39, 6.15, 31.76], [-0.73, 1.88, 31.58], [-4.73, 2.73, 48.71], [-2.4, 2.66, 48.84], [-7.07, 2.79, 48.85], [-4.74, 6.1, 47.13], [-5.52, 1.61, 47.01], [-3.94, 3.85, 47.01], [-4.73, 2.73, 45.06], [-2.36, 2.72, 45.11], [-3.94, 0.49, 45.11], [-7.91, 1.61, 43.23], [-5.53, 1.61, 43.23], [-3.94, 3.85, 43.23], [-4.73, 2.73, 41.34], [-5.53, 4.97, 41.34], [-3.94, 0.49, 41.34], [-4.73, 6.1, 39.44], [-5.53, 1.61, 39.44], [-3.94, 3.85, 39.44], [-4.73, 2.73, 37.55], [-2.35, 2.73, 37.55], [-7.11, 2.73, 37.55], [-4.71, 6.08, 35.7], [-5.59, 1.64, 35.58], [-3.92, 3.84, 35.65], [-4.78, 2.69, 33.79], [-2.43, 2.75, 33.64], [-3.91, 0.45, 33.79], [-4.73, 6.08, 32.01], [-5.56, 1.43, 31.96], [-4.02, 3.82, 31.6], [-7.91, 4.97, 48.71], [-5.58, 4.9, 48.84], [-0.71, 5.04, 48.85], [-7.91, 1.61, 47.13], [-8.7, 3.85, 47.01], [-7.12, 6.1, 47.01], [-7.91, 4.98, 45.06], [-5.53, 4.97, 45.11], [-7.11, 2.73, 45.11], [-1.56, 3.85, 43.23], [-8.71, 3.85, 43.23], [-7.11, 6.1, 43.23], [-7.91, 4.98, 41.34], [-8.71, 0.48, 41.34], [-7.11, 2.73, 41.34], [-7.91, 1.61, 39.44], [-8.71, 3.85, 39.44], [-7.11, 6.1, 39.44], [-7.91, 4.98, 37.55], [-5.53, 4.97, 37.55], [-0.76, 4.98, 37.55], [-7.94, 1.62, 35.67], [-8.7, 3.87, 35.64], [-7.12, 6.11, 35.62], [-7.87, 5.0, 33.83], [-5.5, 4.94, 33.77], [-7.31, 2.79, 33.5], [-7.88, 1.41, 31.81], [-7.0, 3.04, 30.15], [-7.13, 5.87, 31.73]], "largest_force_eV_per_A": 0.016}, "notes_on_the_results": {"warnings": ["r²SCAN all but closes Mg₂Sn's gap, so its edges are less sure.", "In r²SCAN's narrower gaps the two crystals' bands overlap, so charge that passes between them may make the offsets too small.", "The joined cell has rearranged, moving an atom of Mg in Mg₂Sn by 3.3 Å and an atom of O in CeO₂ by 2.5 Å, and another search could end elsewhere.", "The crystals have begun to react or mix, and the values include that. These atoms have lost at least half of their shortest bonds to their own crystal, and are bonded to the other: 1 Mg of Mg₂Sn (from Sn to O) and 1 O of CeO₂ (from Ce to Mg)."]}, "run_times": ["structure search with the learned potential PET-MAD and D3 (150 atoms): 325 s on 16 vCPUs (AMD EPYC).", "r²SCAN+rVV10 potentials and edges of a bulk crystal in our DFT code (3 atoms): 4 s on 16 vCPUs (AMD EPYC).", "HSE06 band edges of a bulk crystal in our DFT code (3 atoms): 6 s on 16 vCPUs (AMD EPYC).", "r²SCAN+rVV10 potentials and edges of a bulk crystal in our DFT code (3 atoms): 14 s on 16 vCPUs (AMD EPYC).", "HSE06 band edges of a bulk crystal in our DFT code (3 atoms): 74 s on 16 vCPUs (AMD EPYC).", "r²SCAN+rVV10 relaxation of a slab in our DFT code, 2 runs (90 to 150 atoms): 755 to 11,086 s each on 16 vCPUs (AMD EPYC).", "r²SCAN+rVV10 single point of a slab in our DFT code, 2 runs (90 to 150 atoms): 204 to 4,530 s each on 16 vCPUs (AMD EPYC, Intel Xeon).", "r²SCAN+rVV10 relaxation of a slab in our DFT code (60 atoms): 101 s on 16 vCPUs (AMD EPYC).", "r²SCAN+rVV10 single point of a slab in our DFT code (60 atoms): 33 s on 16 vCPUs (AMD EPYC)."]}